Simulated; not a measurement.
{"formula": "Cu19Ge16", "space_group": "P1", "property": "orbital make-up of the electronic states", "method": {"name": "r²SCAN, with Löwdin's projections of the states", "program": "our DFT code", "known_error": "In our tests on 61 crystals, our DFT code and VASP agreed within 0.05 eV on a centre and 1 point on a share nine times in ten, but another choice of orbitals often changes a share by 10 to 60% of itself, and typically moves a centre by 0.1 eV, or by 0.3 for an early metal's d and 0.7 for a metal's p."}, "notes": ["Our DFT code projects the states on free atoms' orbitals, made orthogonal by Löwdin's method, and our own script averages over energy, so counts and shares are approximate.", "A shell's centre is the mean energy of the middle 80% of its filled states, over all its element's atoms, and its marks are the means around their 10% and 90% points. Its count includes its share of the bonds, so a formally empty shell has one too.", "Energies are from the Fermi level, and states are counted down to −12 eV, or −17 for Ge 4s and Ge 4p. A shell may have gaps between its marks, so its centre is a mean and needn't be a level. Weight in a distant band can pull a mark far out, and the centre too.", "Densities of states are of both spins, and are converged to about 5%, except beside narrow peaks and in dips. Those at the Fermi level are averaged over about 0.1 eV, so beside a steep edge they take in its tail.", "The rest of the states lies in shells that aren't named, such as most elements' outer s, or in no orbital, as between the atoms. Most metals' empty p shells aren't projected on, so their neighbours' counts and shares take in part of that weight."], "values": {"filled_shells": {"Cu 3d": {"electrons_per_atom": 9.7, "centre_eV": -3.78, "lower_mark_eV": -5.1, "upper_mark_eV": -2.6}, "Ge 4s": {"electrons_per_atom": 1.7, "centre_eV": -8.49, "lower_mark_eV": -11.2, "upper_mark_eV": -2.1}, "Ge 4p": {"electrons_per_atom": 2.9, "centre_eV": -3.67, "lower_mark_eV": -7.6, "upper_mark_eV": -0.7}}, "states_at_the_fermi_level_per_eV_per_atom": 0.35, "mean_states_per_eV_per_atom_in_ranges_from_the_fermi_level": {"−1.5 to 0 eV": 0.37, "−0.3 to 0 eV": 0.35, "0 to 0.3 eV": 0.32, "0 to 1.5 eV": 0.32}, "shares_at_the_fermi_level_percent": {"Ge 4p": 58, "Cu 3d": 20, "Ge 4s": 13, "the rest": 10}, "states_at_the_fermi_level_per_eV_per_atom_of_its_element": {"Cu 3d": 0.13, "Ge 4s": 0.1, "Ge 4p": 0.45}}, "structure": {"cell": {"a": 6.77, "b": 9.187, "c": 9.249, "alpha": 115.68, "beta": 90.14, "gamma": 90.1}, "sites": [["Cu", "1a", 0, 0, 0], ["Cu", "1a", -0.0012, 0.2415, 0.2622], ["Cu", "1a", 0.0089, 0.4926, 0.5082], ["Cu", "1a", 0.0138, 0.998, 0.505], ["Cu", "1a", 0.0123, 0.248, 0.7488], ["Cu", "1a", 0.0182, 0.7437, 0.2548], ["Cu", "1a", 0.0252, 0.4981, 0.9964], ["Cu", "1a", 0.1728, 0.745, 0.5081], ["Cu", "1a", 0.3499, 0.6212, 0.1264], ["Cu", "1a", 0.502, 0.8737, 0.6305], ["Cu", "1a", 0.5049, 0.617, 0.3812], ["Cu", "1a", 0.5084, 0.37, 0.1288], ["Cu", "1a", 0.5125, 0.1211, 0.8765], ["Cu", "1a", 0.5166, 0.1245, 0.3796], ["Cu", "1a", 0.5112, 0.8718, 0.1264], ["Cu", "1a", 0.5161, 0.3669, 0.6303], ["Cu", "1a", 0.5257, 0.6175, 0.8809], ["Cu", "1a", 0.6739, 0.1218, 0.128], ["Cu", "1a", 0.999, 0.7467, 0.7527], ["Ge", "1a", 0.1675, 0.4707, 0.2483], ["Ge", "1a", 0.1743, 0.0141, 0.7711], ["Ge", "1a", 0.1721, 0.759, 0.9924], ["Ge", "1a", 0.1825, 0.244, 0.502], ["Ge", "1a", 0.3156, 0.1225, 0.1305], ["Ge", "1a", 0.3467, 0.6127, 0.6462], ["Ge", "1a", 0.3499, 0.355, 0.8622], ["Ge", "1a", 0.3558, 0.891, 0.3841], ["Ge", "1a", 0.6707, 0.8588, 0.8632], ["Ge", "1a", 0.6746, 0.3858, 0.3958], ["Ge", "1a", 0.6833, 0.1166, 0.6268], ["Ge", "1a", 0.7071, 0.6163, 0.1288], ["Ge", "1a", 0.8165, 0.7478, 0.5034], ["Ge", "1a", 0.8475, 0.2622, 0.9949], ["Ge", "1a", 0.8479, 0.4947, 0.7538], ["Ge", "1a", 0.8534, 0.9813, 0.2582]], "relaxed_in": "r²SCAN", "starting_structure": "a guess, made by putting other elements into another crystal's structure, and relaxing or resizing it with learned potentials"}, "ground_state": {"method": "r²SCAN", "program": "our DFT code", "energy_above_hull_meV_per_atom": 112, "magnetic_order": "none"}, "notes_on_the_results": {"notes": ["Within 1.5 eV of the Fermi level the density of states, per eV and atom and averaged over about 0.1 eV, is highest (0.56) at the lower end of that range. Within 1.5 eV of the Fermi level it is lowest (0.27) at +0.85 eV."]}, "run_times": {"this_property": ["Our DFT code, r²SCAN single point with density of states (35 atoms, 150 k-points, 640-point k-mesh for the density of states): 15 min on 16 vCPUs (AMD EPYC)."]}}